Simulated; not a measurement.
{"formula": "BiSe2Br4", "space_group": "P-1", "property": "Bader charges", "method": {"name": "r²SCAN+rVV10, with Bader's analysis of the density", "program": "our DFT code", "known_error": "In our tests on over 100 crystals, our DFT code's and VASP's mean charges of an element differed by 0.01 e in the median, and by about 0.3 e at most, in perchlorates, where our DFT code's match a calculation with all the electrons."}, "notes": ["Sites are numbered by element in the order of the structure's list, and are given only where an element's atoms differ by 0.05 e or more.", "A Bader charge is not an oxidation state: in a salt it's usually smaller, and in an alloy it also counts how the atoms share the space.", "Our own script averages the atoms' charges, and gives any maximum of the density on a bond between two like atoms of a non-metal or metalloid to those atoms.", "The values leave out spin–orbit coupling."], "caution": "The crystal's structure or ground state is in some doubt; see the notes after the results.", "values": {"mean_charges_e": {"Bi": 1.51, "Se": 0.28, "Br": -0.52}, "charges_of_unlike_sites_e": {"Se1": 0.31, "Se2": 0.25}, "mean_basin_volumes_Å3": {"Bi": 22.1, "Se": 27.5, "Br": 38.9}}, "structure": {"cell": {"a": 7.249, "b": 7.4, "c": 9.073, "alpha": 98.08, "beta": 100.26, "gamma": 97.34}, "sites": [["Bi", "2i", 0.2163, 0.4189, 0.3832], ["Se", "2i", 0.2959, 0.8611, 0.9639], ["Se", "2i", 0.4115, 0.121, 0.8736], ["Br", "2i", -0.034, 0.9443, 0.7399], ["Br", "2i", 0.1227, 0.4231, 0.6874], ["Br", "2i", 0.2963, 0.4945, 0.1077], ["Br", "2i", 0.463, 0.7643, 0.5272]], "relaxed_in": "r²SCAN+rVV10", "starting_structure": "a guess, made by putting other elements into another crystal's structure, and relaxing or resizing it with learned potentials"}, "ground_state": {"method": "r²SCAN+rVV10", "program": "our DFT code", "energy_above_hull_meV_per_atom": 7, "magnetic_order": "none"}, "notes_on_the_results": {"notes": ["The remaining notes are on the crystal's structure and ground state.", "The crystal's relaxation moved far from the starting structure.", "Spin–orbit coupling narrows the gap in r²SCAN+rVV10 little, if at all. In our tests on such compounds of Pb, Bi or Po, that gap was typically 20 to 30% narrower than HSE06's, which may itself be too wide."]}, "run_times": {"this_property": ["Our DFT code, r²SCAN+rVV10 single point with Bader charges (14 atoms, 96 k-points): 11 s on 16 vCPUs (AMD EPYC)."]}}